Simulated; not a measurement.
{"formula": "Ga4Se3", "space_group": "Pnnm", "property": "Bader charges", "method": {"name": "r²SCAN, with Bader's analysis of the density", "program": "our DFT code", "known_error": "In our tests on over 100 crystals, our DFT code's and VASP's mean charges of an element differed by 0.01 e in the median, and by about 0.3 e at most, in perchlorates, where our DFT code's match a calculation with all the electrons."}, "notes": ["Sites are numbered by element in the order of the structure's list, and are given only where an element's atoms differ by 0.05 e or more.", "A Bader charge is not an oxidation state: in a salt it's usually smaller, and in an alloy it also counts how the atoms share the space.", "Our own script averages the atoms' charges, and gives any maximum of the density on a bond between two like atoms of a non-metal or metalloid to those atoms."], "values": {"mean_charges_e": {"Ga": 0.62, "Se": -0.83}, "charges_of_unlike_sites_e": {"Ga1": 0.47, "Ga2": 0.54, "Ga3": 0.75, "Ga4": 0.73}, "mean_basin_volumes_Å3": {"Ga": 18.7, "Se": 29.5}}, "structure": {"cell": {"a": 11.469, "b": 14.888, "c": 3.829}, "sites": [["Ga", "4g", 0.0429, 0.1982, 0], ["Ga", "4g", 0.1144, 0.4342, 0], ["Ga", "4g", 0.149, 0.056, 0], ["Ga", "4g", 0.1441, 0.7175, 0], ["Se", "4g", 0.3491, 0.4528, 0], ["Se", "4g", 0.3573, 0.1103, 0], ["Se", "4g", 0.3455, 0.7787, 0]], "relaxed_in": "r²SCAN", "starting_structure": "a guess, made by putting other elements into another crystal's structure, and relaxing or resizing it with learned potentials"}, "ground_state": {"method": "r²SCAN", "program": "our DFT code", "energy_above_hull_meV_per_atom": 110, "magnetic_order": "none"}, "notes_on_the_results": {"notes": ["The remaining notes are on the crystal's structure and ground state.", "At its size, the gap in r²SCAN is typically 20 to 40% too narrow, by our tests, and can be under half the real one."]}, "run_times": {"this_property": ["Our DFT code, r²SCAN single point with Bader charges (28 atoms, 72 k-points): 32 s on 16 vCPUs (AMD EPYC)."]}}